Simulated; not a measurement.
{"series": "Wet etching by H₃PO₄ with H₃O⁺, with 3 further water molecules: Si(OH)₂R–NHSiH₃", "what_changes": "the group R on the centre", "about": "These values are gathered from the members' own records, and the series may have further members that aren't given here. A pair of members is compared in the methods that have both. The methods disagree on it if two put it in opposite orders, each by more than any stated margin, and it's otherwise too close to tell if one is within that margin. Signs are counted likewise. A percentage is null where the mean size is within the margin. Agreement between methods doesn't show that they're right.", "quantities": [{"quantity": "the free-energy barrier at 25 °C, in kJ/mol, as the largest rise from the separate reactants, their complex or an intermediate", "methods_and_checks": ["Each cluster is a free molecule, whose name gives the bond that breaks after a dash, or as atoms 1 and 2 of its SMILES, and one step's rate isn't a film's etch rate. The functionals' values are def2-TZVPD single points by PySCF 2.15.1, in SMD water unless another continuum is named, on B3LYP-D4's structures, which a learned potential proposed, and with B3LYP-D4's vibrations. Any CCSD(T) is Psi4 1.11's DLPNO, with MP2's correction to the basis limit and ωB97M-V's solvation. The separate reactants are the cluster alone, and the etchant with its waters, each at 1 mol/L but for water, which is pure. Every method's barrier is along the path whose top is the lowest found by ωB97M-V, though it may start from a minimum beside that path, and every method's highest free energy is on that same path, which needn't be the lowest by the other methods. These calculations missed their check against measurements. ωB97M-V's barriers are 13 kJ/mol (17%) off on average for molecules in water, and order 49 of 53 clearly different pairs rightly, but its differences are about as far off as the measured ones are large. Against films' etch rates it's 27 kJ/mol (30%) off for Si, Ge and their compounds, and 44 (54%) too low for metals' oxides. It orders only 24 of 35 clear pairs of films rightly, and wrongly makes nitride faster than silica in dilute HF, and Ge slower than Si in H₂O₂.", "The etchant's parts start together, and the cost of bringing them together from a dilute bath is left out."], "members": [{"member": "SiH(OH)₂–NHSiH₃", "note": "Associative. Its zero leaves out the coming together of H₃PO₄ and H₃O⁺ from a dilute bath, whose free energy is +10 kJ/mol by ωB97M-V at 1 mol/L, from three waters round each.", "ωB97M-V": 26.3, "PBE0-D3(BJ)": 22.5, "r²SCAN-D4": 21.3, "LC-ωPBE-D3(BJ)": 25.7, "ωB97M-V in C-PCM": 32.3}, {"member": "Si(CH₃)(OH)₂–NHSiH₃", "note": "Associative. Its zero leaves out the coming together of H₃PO₄ and H₃O⁺ from a dilute bath, whose free energy is +10 kJ/mol by ωB97M-V at 1 mol/L, from three waters round each.", "ωB97M-V": 47.9, "PBE0-D3(BJ)": 42.1, "r²SCAN-D4": 42.2, "LC-ωPBE-D3(BJ)": 49.0, "ωB97M-V in C-PCM": 58.8}, {"member": "Si(CH₂SiH₃)(OH)₂–NHSiH₃", "note": "Associative. Its zero leaves out the coming together of H₃PO₄ and H₃O⁺ from a dilute bath, whose free energy is +10 kJ/mol by ωB97M-V at 1 mol/L, from three waters round each.", "ωB97M-V": 49.5, "PBE0-D3(BJ)": 43.6, "r²SCAN-D4": 43.9, "LC-ωPBE-D3(BJ)": 52.1, "ωB97M-V in C-PCM": 61.4}, {"member": "SiCl(OH)₂–NHSiH₃", "note": "Associative. Its zero leaves out the coming together of H₃PO₄ and H₃O⁺ from a dilute bath, whose free energy is +10 kJ/mol by ωB97M-V at 1 mol/L, from three waters round each.", "ωB97M-V": 38.5, "PBE0-D3(BJ)": 39.8, "r²SCAN-D4": 41.4, "LC-ωPBE-D3(BJ)": 41.0, "ωB97M-V in C-PCM": 50.2}, {"member": "Si(OPO(OH)₂)(OH)₂–NHSiH₃", "note": "Associative. Its zero leaves out the coming together of H₃PO₄ and H₃O⁺ from a dilute bath, whose free energy is +10 kJ/mol by ωB97M-V at 1 mol/L, from three waters round each.", "ωB97M-V": 28.6, "PBE0-D3(BJ)": 27.9, "r²SCAN-D4": 25.5, "LC-ωPBE-D3(BJ)": 31.2, "ωB97M-V in C-PCM": 41.9}, {"member": "Si(OSi(OH)₃)(OH)₂–NHSiH₃", "note": "Associative. Its zero leaves out the coming together of H₃PO₄ and H₃O⁺ from a dilute bath, whose free energy is +10 kJ/mol by ωB97M-V at 1 mol/L, from three waters round each.", "ωB97M-V": 31.7, "PBE0-D3(BJ)": 25.3, "r²SCAN-D4": 22.8, "LC-ωPBE-D3(BJ)": 35.3, "ωB97M-V in C-PCM": 40.5}], "agreement": {"margin": 4.0, "all methods": {"on_each_member's_sign": {"agree": 6, "disagree": 0}, "on_each_pair's_order": {"agree": 9, "disagree": 0, "too_close_to_tell": 6}}, "PBE0-D3(BJ) against ωB97M-V": {"on_each_member's_sign": {"agree": 6, "disagree": 0}, "on_each_pair's_order": {"agree": 9, "disagree": 0, "too_close_to_tell": 6}, "mean_difference": -3.55, "mean_absolute_difference_as_percent_of_the_mean_size": 10.7, "mean_absolute_difference_in_changes_between_members_as_percent_of_their_mean_size": 31.0}, "r²SCAN-D4 against ωB97M-V": {"on_each_member's_sign": {"agree": 6, "disagree": 0}, "on_each_pair's_order": {"agree": 9, "disagree": 0, "too_close_to_tell": 6}, "mean_difference": -4.23, "mean_absolute_difference_as_percent_of_the_mean_size": 14.0, "mean_absolute_difference_in_changes_between_members_as_percent_of_their_mean_size": 37.3}, "LC-ωPBE-D3(BJ) against ωB97M-V": {"on_each_member's_sign": {"agree": 6, "disagree": 0}, "on_each_pair's_order": {"agree": 12, "disagree": 0, "too_close_to_tell": 3}, "mean_difference": 1.97, "mean_absolute_difference_as_percent_of_the_mean_size": 5.8, "mean_absolute_difference_in_changes_between_members_as_percent_of_their_mean_size": 14.2}, "ωB97M-V in C-PCM against ωB97M-V": {"on_each_member's_sign": {"agree": 6, "disagree": 0}, "on_each_pair's_order": {"agree": 12, "disagree": 0, "too_close_to_tell": 3}, "mean_difference": 10.4, "mean_absolute_difference_as_percent_of_the_mean_size": 28.1, "mean_absolute_difference_in_changes_between_members_as_percent_of_their_mean_size": 25.8}}}, {"quantity": "the path's highest free energy above the separate reactants at 25 °C, in kJ/mol", "methods_and_checks": ["Each cluster is a free molecule, whose name gives the bond that breaks after a dash, or as atoms 1 and 2 of its SMILES, and one step's rate isn't a film's etch rate. The functionals' values are def2-TZVPD single points by PySCF 2.15.1, in SMD water unless another continuum is named, on B3LYP-D4's structures, which a learned potential proposed, and with B3LYP-D4's vibrations. Any CCSD(T) is Psi4 1.11's DLPNO, with MP2's correction to the basis limit and ωB97M-V's solvation. The separate reactants are the cluster alone, and the etchant with its waters, each at 1 mol/L but for water, which is pure. Every method's barrier is along the path whose top is the lowest found by ωB97M-V, though it may start from a minimum beside that path, and every method's highest free energy is on that same path, which needn't be the lowest by the other methods. These calculations missed their check against measurements. ωB97M-V's barriers are 13 kJ/mol (17%) off on average for molecules in water, and order 49 of 53 clearly different pairs rightly, but its differences are about as far off as the measured ones are large. Against films' etch rates it's 27 kJ/mol (30%) off for Si, Ge and their compounds, and 44 (54%) too low for metals' oxides. It orders only 24 of 35 clear pairs of films rightly, and wrongly makes nitride faster than silica in dilute HF, and Ge slower than Si in H₂O₂.", "The etchant's parts start together, and the cost of bringing them together from a dilute bath is left out."], "members": [{"member": "SiH(OH)₂–NHSiH₃", "ωB97M-V": 26.3, "PBE0-D3(BJ)": 22.5, "r²SCAN-D4": 21.3, "LC-ωPBE-D3(BJ)": 25.7, "ωB97M-V in C-PCM": 32.3}, {"member": "Si(CH₃)(OH)₂–NHSiH₃", "ωB97M-V": 47.9, "PBE0-D3(BJ)": 42.1, "r²SCAN-D4": 42.2, "LC-ωPBE-D3(BJ)": 49.0, "ωB97M-V in C-PCM": 58.8}, {"member": "Si(CH₂SiH₃)(OH)₂–NHSiH₃", "ωB97M-V": 49.5, "PBE0-D3(BJ)": 43.6, "r²SCAN-D4": 43.9, "LC-ωPBE-D3(BJ)": 52.1, "ωB97M-V in C-PCM": 61.4}, {"member": "SiCl(OH)₂–NHSiH₃", "ωB97M-V": 38.5, "PBE0-D3(BJ)": 39.8, "r²SCAN-D4": 41.4, "LC-ωPBE-D3(BJ)": 41.0, "ωB97M-V in C-PCM": 50.2}, {"member": "Si(OPO(OH)₂)(OH)₂–NHSiH₃", "ωB97M-V": 19.3, "PBE0-D3(BJ)": 8.0, "r²SCAN-D4": 7.1, "LC-ωPBE-D3(BJ)": 18.0, "ωB97M-V in C-PCM": 41.9}, {"member": "Si(OSi(OH)₃)(OH)₂–NHSiH₃", "ωB97M-V": 31.7, "PBE0-D3(BJ)": 25.3, "r²SCAN-D4": 22.8, "LC-ωPBE-D3(BJ)": 35.3, "ωB97M-V in C-PCM": 40.5}], "agreement": {"margin": 4.0, "all methods": {"on_each_member's_sign": {"agree": 6, "disagree": 0}, "on_each_pair's_order": {"agree": 9, "disagree": 1, "too_close_to_tell": 5}}, "PBE0-D3(BJ) against ωB97M-V": {"on_each_member's_sign": {"agree": 6, "disagree": 0}, "on_each_pair's_order": {"agree": 11, "disagree": 0, "too_close_to_tell": 4}, "mean_difference": -5.32, "mean_absolute_difference_as_percent_of_the_mean_size": 16.2, "mean_absolute_difference_in_changes_between_members_as_percent_of_their_mean_size": 31.9}, "r²SCAN-D4 against ωB97M-V": {"on_each_member's_sign": {"agree": 6, "disagree": 0}, "on_each_pair's_order": {"agree": 11, "disagree": 0, "too_close_to_tell": 4}, "mean_difference": -5.75, "mean_absolute_difference_as_percent_of_the_mean_size": 18.9, "mean_absolute_difference_in_changes_between_members_as_percent_of_their_mean_size": 39.2}, "LC-ωPBE-D3(BJ) against ωB97M-V": {"on_each_member's_sign": {"agree": 6, "disagree": 0}, "on_each_pair's_order": {"agree": 14, "disagree": 0, "too_close_to_tell": 1}, "mean_difference": 1.32, "mean_absolute_difference_as_percent_of_the_mean_size": 5.5, "mean_absolute_difference_in_changes_between_members_as_percent_of_their_mean_size": 15.9}, "ωB97M-V in C-PCM against ωB97M-V": {"on_each_member's_sign": {"agree": 6, "disagree": 0}, "on_each_pair's_order": {"agree": 12, "disagree": 1, "too_close_to_tell": 2}, "mean_difference": 12.0, "mean_absolute_difference_as_percent_of_the_mean_size": 33.7, "mean_absolute_difference_in_changes_between_members_as_percent_of_their_mean_size": 41.8}}}]}